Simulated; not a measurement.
{"material": "P6₃/mmc Ti₂GaN(0001) on Cc Ga₂Se₃(010)", "family": "metals on semiconductors and insulators", "design": {"substrate": "Ga2Se3", "film": "Ti2GaN", "fit": 1}, "method": "One abrupt interface between two stoichiometric slabs in vacuum, at 0 K, with the film strained to the substrate. Indices are on the axes of each space group's standard setting. Each crystal was relaxed beforehand in r²SCAN+rVV10 in VASP. The learned potential PET-MAD ranked its faces and endings, and with D3 chose the arrangement, and but for magnetic metals and some other magnets set the film's thinning and inner displacements and each slab's far face, which DFT holds as they are. r²SCAN+rVV10 in our DFT code (PAW, 480 eV, dipole correction) relaxed up to 6 Å on each side of the interface, and the same atoms of each slab alone, for up to three pairs of endings. The values are those of the pair with the highest work of separation less the cost of its two cuts, which is the potential's less what the bare slabs gain in DFT. Band edges are those of the unstrained bulk crystals in HSE06, plus any spin–orbit shift from r²SCAN in VASP, lined up by the atoms' potentials in each slab's middle, and followed to the interface along any field there.", "check_against_measurements": {"summary": "The barriers were compared with published measurements on 249 pairs, whatever face was measured and with a pair's two barriers related by its measured gap, and were 0.45 eV off for electrons and 0.53 for holes (root mean square), with the largest misses on wide gaps. Their differences between two substrates under one metal beat predicting none, though for electrons only narrowly without the gaps of over 5 eV, but those between two metals on one substrate didn't: they were 0.44 eV off against 0.38, though 70% of those measured at 0.2 eV or more had the right sign. The works were compared with those of 62 pairs, mostly from liquid drops on ceramics or glass and then raised by 28% (the median by which the solid metals' calculated surface energies exceed their liquids' measured surface tensions), and were 0.76 J/m² too high on average, most of all on nitrides, SiC and diamond, and their differences were worse than predicting none (1.04 against 0.54 J/m²). The dipole is unchecked. Where two metals' barriers were calculated to differ by 0.65 eV or more, the measured difference was typically a third of that, so a ranking of metals is the calculation's, and may not hold in real contacts. The 25 electron barriers that were calculated at 0.6 eV or less, with 1.5 eV or more for holes, were 0.5 eV too low on average. About a fifth of the library was added after this comparison: most of its magnets, ordered alloys and semimetals, every crystal of over 24 atoms, and those with Pr, Nd or a noble gas. Eleven electron barriers with those metals, seven of them Cr's, were then 0.77 eV off, or 0.43 without Cr on BN, which was 2.2 eV too low. Three more were stopped unfinished.", "properties": {"electron barrier": {"bar": "missed, with an error in a change of substrate of 0.63 eV, against a bar of 0.40 and 1.31 for predicting no change", "least_change_taken_as_resolved": "0.65 eV"}, "hole barrier": {"bar": "missed, with an error in a change of substrate of 0.80 eV, against a bar of 0.40 and 1.71 for predicting no change", "least_change_taken_as_resolved": "0.8 eV"}}, "failed": {"a barrier's change between two metals on one substrate": "an error of 0.44 eV, against a bar of 0.40 and 0.38 for predicting no change", "work of separation": "an error in a change of 1.04 J/m², against a bar of 0.45 and 0.54 for predicting no change"}}, "known_limit": "Against measurements of liquid metals on crystals with a gap, this method's works of separation did worse than predicting no change. They are those of ideal, clean faces, and can be many times the measured ones, above all on diamond, SiC and nitrides. Our DFT code often warns that a k-mesh, which is shifted off Γ, lacks the crystal's symmetry. For 107 bulk crystals with that warning, the HSE06 gaps were within 0.1 eV of VASP's. Its effect on the slabs is untested.", "warnings": ["Nothing tests how far the two crystals would react in time, or whether this interface could be grown. Other faces, endings or oxygen contents can give very different values."], "caution": "Some of these results are doubtful; see the notes after them.", "substrate": {"formula": "Ga2Se3", "space_group": "Cc", "lattice_lengths_A": [6.68, 11.665, 6.658], "face": "(010)", "cells_in_the_ending": 1, "outer_planes_before_relaxing": "GaSe₂, Ga₂Se₂ at 2.0 Å", "on_the_relaxed_bare_face": "each element's outermost atom lies at a depth of 0.0 Å for Se and 0.6 Å for Ga", "hse06_gap_eV": 2.06, "r2scan_rvv10_gap_without_spin_orbit_coupling_eV": 1.6, "spin_orbit_coupling_included": true, "bare_ionisation_energy_eV": 5.8, "bare_electron_affinity_eV": 3.75}, "film": {"formula": "Ti2GaN", "space_group": "P6_3/mmc", "lattice_lengths_A": [2.993, 2.993, 13.243], "face": "(0001)", "cells_in_the_ending": 1, "outer_planes_before_relaxing": "Ti, N at 1.2 Å, Ti at 2.3 Å", "on_the_relaxed_bare_face": "each element's outermost atom lies at a depth of 0.0 Å for Ti, 1.1 Å for N and 4.5 Å for Ga", "note": "The lattice lengths are the unstrained crystal's, and the bare levels the strained film's.", "bare_work_function_eV": 4.86}, "fit": "11 cells of Ti₂GaN(0001) on 2 of Ga₂Se₃(010), with [5-4-10] along [101], in 84.2 Å² and 168 atoms; the film is strained by +2.1% and −3.3% in the plane and +0.4% along its normal", "values": {"electron_barrier_eV": 0.7, "hole_barrier_eV": 1.35, "work_of_separation_J_per_m2": 2.68, "shortest_distance_across_A": 2.46, "interface_dipole_eV": 0.4}, "standard_errors": {}, "definitions": {"electron_barrier_eV": "The substrate's conduction edge less the Fermi level.", "hole_barrier_eV": "The Fermi level less the substrate's valence edge.", "work_of_separation_J_per_m2": "The energy to part the interface into two relaxed slabs, with the film still strained.", "shortest_distance_across_A": "The shortest distance between an atom of the substrate and one of the film.", "interface_dipole_eV": "How far joining raises the film's levels against the substrate's, from where a common vacuum level puts them."}, "search": ["the learned potential PET-MAD, with D3's dispersion, relaxed 32 placings of 2 pairs of endings, and has a work of separation of 3.07 J/m² for this one", "Ga₂Se₃ ends, before relaxing and in one cell of its face, in GaSe₂, Ga₂Se₂ at 2.0 Å", "Ti₂GaN ends, before relaxing and in one cell of its face, in Ti, N at 1.2 Å, Ti at 2.3 Å"], "other_endings": [], "bonding": "shortest distance across 2.46 Å (Ti–Se, the film's atom first); contacts within 1.17 times their covalent radii and 0.7 Å of both atoms' shortest: Ti–Se 14.2 per nm² at 2.46–2.78 Å, Ti–Ga 8.3 per nm² at 2.56–2.85 Å", "structure": {"cell_A": [[4.516, 6.327, 0.0], [-8.8, 6.327, 0.0], [0.0, 0.0, 48.0]], "symbols": "Se Se Ga Se Ga Ga Se Ga Se Se Se Se Ga Se Ga Ga Se Ga Se Se Se Se Ga Se Ga Ga Se Ga Se Se Se Se Ga Se Ga Ga Se Ga Se Se Se Se Ga Se Ga Ga Se Ga Se Se Se Se Ga Se Ga Ga Se Ga Se Se Se Se Ga Se Ga Ga Se Ga Se Se Se Se Ga Se Ga Ga Se Ga Se Se Ga Ti N Ti Ga Ti N Ti Ga Ti N Ti Ga Ti N Ti Ga Ti N Ti Ga Ti N Ti Ga Ti N Ti Ga Ti N Ti Ga Ti N Ti Ga Ti N Ti Ga Ti N Ti Ga Ti N Ti Ga Ti N Ti Ga Ti N Ti Ga Ti N Ti Ga Ti N Ti Ga Ti N Ti Ga Ti N Ti Ga Ti N Ti Ga Ti N Ti Ga Ti N Ti Ga Ti N Ti", "substrate_atoms": 80, "positions_from_the_learned_potential_A": [[2.2, 5.34, 6.69], [0.12, 2.29, 6.84], [-2.51, 6.4, 7.29], [-5.51, 8.56, 8.67], [-3.2, 9.31, 8.78], [1.28, 6.08, 8.76], [-1.08, 5.41, 8.96], [-6.53, 9.49, 10.7], [2.35, 5.49, 10.77], [0.04, 2.11, 10.79], [-5.43, 8.44, 12.63], [-0.95, 5.5, 12.65], [-3.22, 9.49, 12.7], [2.21, 5.43, 14.51], [-4.25, 12.46, 14.59], [-6.5, 9.3, 14.66], [-0.05, 2.26, 14.74], [-5.48, 6.33, 16.55], [-5.35, 8.66, 16.6], [-1.03, 5.27, 16.62], [2.29, 5.27, 18.46], [0.12, 2.33, 18.48], [-2.15, 6.33, 18.53], [-5.52, 8.59, 20.35], [-3.18, 9.3, 20.42], [1.22, 6.13, 20.49], [-1.12, 5.43, 20.57], [2.25, 3.17, 22.39], [2.38, 5.5, 22.43], [0.04, 2.11, 22.45], [-5.4, 8.38, 24.28], [-1.19, 5.55, 25.01], [-3.17, 9.41, 24.39], [2.14, 5.42, 25.96], [-4.29, 12.3, 25.93], [-6.59, 9.29, 26.16], [-0.05, 2.05, 26.23], [-5.28, 5.08, 28.27], [-5.64, 8.34, 28.24], [-0.23, 4.34, 28.42], [-4.46, 5.34, 6.69], [-2.03, 8.62, 6.84], [4.15, 6.4, 7.29], [1.15, 8.56, 8.67], [-1.06, 2.98, 8.78], [-5.38, 6.08, 8.76], [-3.23, 11.74, 8.96], [-4.39, 3.16, 10.7], [-4.31, 5.49, 10.77], [-2.1, 8.44, 10.79], [1.22, 8.44, 12.63], [-7.61, 5.5, 12.65], [-1.08, 3.17, 12.7], [-4.45, 5.43, 14.51], [-2.1, 6.13, 14.59], [0.15, 9.3, 14.66], [-2.19, 8.59, 14.74], [1.18, 6.33, 16.55], [-3.21, 2.33, 16.6], [-3.18, 11.6, 16.62], [-4.36, 5.27, 18.46], [-2.02, 8.66, 18.48], [4.51, 6.33, 18.53], [1.14, 8.59, 20.35], [-1.03, 2.97, 20.42], [-5.43, 6.13, 20.49], [-3.26, 11.75, 20.57], [0.11, 9.49, 22.39], [-4.28, 5.5, 22.43], [-2.11, 8.44, 22.45], [1.25, 8.39, 24.27], [-2.99, 11.71, 24.15], [-1.12, 3.31, 24.36], [-4.52, 5.51, 26.09], [-2.28, 6.16, 27.32], [0.09, 9.45, 26.08], [-2.17, 8.67, 26.51], [2.1, 5.94, 28.3], [-3.25, 2.69, 28.29], [-3.83, 11.57, 28.35], [-4.05, 11.35, 41.31], [-6.82, 5.21, 39.15], [-7.89, 6.55, 37.99], [-4.07, 11.34, 36.83], [-6.85, 5.2, 34.69], [-4.06, 11.33, 32.56], [-7.88, 6.56, 31.43], [-6.8, 5.21, 30.31], [-3.69, 8.47, 41.31], [-1.94, 8.66, 39.15], [-3.0, 10.0, 37.99], [-3.7, 8.47, 36.83], [-1.96, 8.65, 34.69], [-3.7, 8.46, 32.52], [-3.0, 9.99, 31.38], [-1.94, 8.66, 30.21], [-6.13, 6.75, 41.31], [-4.38, 6.94, 39.15], [-5.45, 8.28, 37.99], [-6.14, 6.74, 36.83], [-4.4, 6.93, 34.69], [-6.13, 6.75, 32.57], [-5.46, 8.28, 31.39], [-4.4, 6.95, 30.19], [-0.87, 7.32, 41.31], [0.87, 7.51, 39.15], [-0.19, 8.85, 37.99], [-0.89, 7.32, 36.83], [0.85, 7.5, 34.69], [-0.91, 7.31, 32.52], [-0.21, 8.85, 31.37], [0.9, 7.49, 30.25], [-3.32, 5.6, 41.31], [-1.57, 5.79, 39.15], [-2.64, 7.13, 37.99], [-3.33, 5.59, 36.83], [-1.59, 5.78, 34.69], [-3.31, 5.6, 32.52], [-2.64, 7.14, 31.35], [-1.57, 5.81, 30.12], [-1.24, 10.2, 41.31], [-4.01, 4.06, 39.15], [-5.08, 5.4, 37.99], [-1.26, 10.19, 36.83], [-4.03, 4.05, 34.69], [-1.26, 10.18, 32.56], [-5.06, 5.42, 31.47], [-4.03, 4.07, 30.29], [1.94, 6.17, 41.31], [3.68, 6.36, 39.15], [-1.9, 1.37, 37.99], [1.92, 6.16, 36.83], [3.66, 6.35, 34.69], [1.92, 6.17, 32.58], [2.6, 7.69, 31.42], [3.69, 6.34, 30.28], [-0.51, 4.45, 41.31], [1.24, 4.64, 39.15], [0.18, 5.98, 37.99], [-0.52, 4.44, 36.83], [1.22, 4.63, 34.69], [-0.54, 4.44, 32.55], [0.16, 5.97, 31.4], [1.25, 4.65, 30.37], [-2.95, 2.72, 41.31], [-1.2, 2.91, 39.15], [-2.27, 4.25, 37.99], [-2.96, 2.71, 36.83], [-1.22, 2.9, 34.69], [-2.97, 2.71, 32.54], [-2.25, 4.26, 31.35], [-1.23, 2.9, 30.21], [2.3, 3.3, 41.31], [-4.75, 9.81, 39.15], [2.99, 4.83, 37.99], [2.29, 3.29, 36.83], [-4.77, 9.8, 34.69], [2.3, 3.28, 32.56], [3.02, 4.82, 31.45], [-4.76, 9.84, 30.16], [-0.14, 1.57, 41.31], [-7.19, 8.09, 39.15], [0.54, 3.1, 37.99], [-0.15, 1.56, 36.83], [-7.21, 8.08, 34.69], [-0.17, 1.56, 32.55], [0.53, 3.09, 31.42], [-7.2, 8.09, 30.26]], "relaxed_positions_A": [[2.2, 5.34, 6.69], [0.12, 2.29, 6.84], [-2.51, 6.4, 7.29], [-5.51, 8.56, 8.67], [-3.2, 9.31, 8.78], [1.28, 6.08, 8.76], [-1.08, 5.41, 8.96], [-6.53, 9.49, 10.7], [2.35, 5.49, 10.77], [0.04, 2.11, 10.79], [-5.43, 8.44, 12.63], [-0.95, 5.5, 12.65], [-3.22, 9.49, 12.7], [2.21, 5.43, 14.51], [-4.25, 12.46, 14.59], [-6.5, 9.3, 14.66], [-0.05, 2.26, 14.74], [-5.48, 6.33, 16.55], [-5.35, 8.66, 16.6], [-1.03, 5.27, 16.62], [2.29, 5.27, 18.46], [0.12, 2.33, 18.48], [-2.15, 6.33, 18.53], [-5.52, 8.59, 20.35], [-3.18, 9.3, 20.42], [1.22, 6.13, 20.49], [-1.12, 5.43, 20.57], [2.25, 3.17, 22.39], [2.38, 5.5, 22.43], [0.04, 2.11, 22.45], [-5.39, 8.39, 24.27], [-1.17, 5.56, 24.98], [-3.16, 9.43, 24.4], [2.16, 5.43, 25.96], [-4.26, 12.32, 25.95], [-6.57, 9.3, 26.17], [-0.04, 2.06, 26.23], [-5.29, 5.22, 28.29], [-5.65, 8.37, 28.24], [-0.25, 4.36, 28.39], [-4.46, 5.34, 6.69], [-2.03, 8.62, 6.84], [4.15, 6.4, 7.29], [1.15, 8.56, 8.67], [-1.06, 2.98, 8.78], [-5.38, 6.08, 8.76], [-3.23, 11.74, 8.96], [-4.39, 3.16, 10.7], [-4.31, 5.49, 10.77], [-2.1, 8.44, 10.79], [1.22, 8.44, 12.63], [-7.61, 5.5, 12.65], [-1.08, 3.17, 12.7], [-4.45, 5.43, 14.51], [-2.1, 6.13, 14.59], [0.15, 9.3, 14.66], [-2.19, 8.59, 14.74], [1.18, 6.33, 16.55], [-3.21, 2.33, 16.6], [-3.18, 11.6, 16.62], [-4.36, 5.27, 18.46], [-2.02, 8.66, 18.48], [4.51, 6.33, 18.53], [1.14, 8.59, 20.35], [-1.03, 2.97, 20.42], [-5.43, 6.13, 20.49], [-3.26, 11.75, 20.57], [0.11, 9.49, 22.39], [-4.28, 5.5, 22.43], [-2.11, 8.44, 22.45], [1.25, 8.41, 24.27], [-2.98, 11.74, 24.14], [-1.1, 3.33, 24.37], [-4.5, 5.54, 26.1], [-2.25, 6.19, 27.4], [0.11, 9.48, 26.1], [-2.16, 8.7, 26.5], [2.07, 5.94, 28.3], [-3.24, 2.68, 28.29], [-3.8, 11.58, 28.34], [-4.1, 11.33, 41.36], [-6.87, 5.2, 39.2], [-7.94, 6.53, 38.04], [-4.12, 11.32, 36.87], [-6.89, 5.19, 34.74], [-4.1, 11.32, 32.58], [-7.9, 6.55, 31.46], [-6.83, 5.21, 30.34], [-3.73, 8.46, 41.36], [-1.99, 8.65, 39.2], [-3.05, 9.99, 38.04], [-3.75, 8.45, 36.87], [-2.01, 8.64, 34.74], [-3.74, 8.46, 32.55], [-3.03, 9.98, 31.4], [-1.96, 8.64, 30.22], [-6.18, 6.73, 41.36], [-4.43, 6.92, 39.2], [-5.49, 8.26, 38.04], [-6.19, 6.72, 36.87], [-4.45, 6.91, 34.74], [-6.17, 6.75, 32.59], [-5.49, 8.28, 31.4], [-4.41, 6.97, 30.21], [-0.92, 7.31, 41.36], [0.82, 7.5, 39.2], [-0.24, 8.84, 38.04], [-0.94, 7.3, 36.87], [0.8, 7.49, 34.74], [-0.93, 7.3, 32.56], [-0.25, 8.85, 31.4], [0.86, 7.52, 30.28], [-3.36, 5.58, 41.36], [-1.62, 5.77, 39.2], [-2.68, 7.11, 38.04], [-3.38, 5.57, 36.87], [-1.64, 5.76, 34.74], [-3.34, 5.59, 32.54], [-2.67, 7.14, 31.38], [-1.61, 5.82, 30.15], [-1.29, 10.18, 41.36], [-4.06, 4.05, 39.2], [-5.13, 5.38, 38.04], [-1.31, 10.17, 36.87], [-4.08, 4.04, 34.74], [-1.29, 10.17, 32.59], [-5.1, 5.42, 31.47], [-4.08, 4.07, 30.29], [1.89, 6.16, 41.36], [3.63, 6.35, 39.2], [-1.95, 1.36, 38.04], [1.87, 6.15, 36.87], [3.61, 6.34, 34.74], [1.88, 6.17, 32.6], [2.57, 7.69, 31.41], [3.69, 6.34, 30.31], [-0.55, 4.43, 41.36], [1.19, 4.62, 39.2], [0.13, 5.96, 38.04], [-0.57, 4.42, 36.87], [1.17, 4.61, 34.74], [-0.58, 4.42, 32.56], [0.12, 5.97, 31.42], [1.19, 4.64, 30.37], [-3.0, 2.71, 41.36], [-1.25, 2.9, 39.2], [-2.32, 4.23, 38.04], [-3.01, 2.7, 36.87], [-1.27, 2.89, 34.74], [-3.0, 2.71, 32.57], [-2.29, 4.26, 31.35], [-1.24, 2.9, 30.21], [2.26, 3.28, 41.36], [-4.8, 9.8, 39.2], [2.94, 4.81, 38.04], [2.24, 3.27, 36.87], [-4.82, 9.79, 34.74], [2.26, 3.27, 32.58], [2.97, 4.82, 31.45], [-4.78, 9.84, 30.18], [-0.19, 1.56, 41.36], [-7.24, 8.07, 39.2], [0.5, 3.08, 38.04], [-0.2, 1.55, 36.87], [-7.26, 8.06, 34.74], [-0.2, 1.57, 32.58], [0.51, 3.07, 31.43], [-7.23, 8.07, 30.23]], "largest_force_eV_per_A": 0.024}, "notes_on_the_results": {"warnings": ["The joined cell has rearranged, moving an atom of Se in Ga₂Se₃ by 1.2 Å, and another search could end elsewhere.", "The crystals have begun to react or mix, and the values include that. These atoms have lost at least half of their shortest bonds to their own crystal, and are bonded to the other: 2 Se of Ga₂Se₃ (from Ga to Ti)."]}, "run_times": ["structure search with the learned potential PET-MAD and D3 (168 atoms): 196 s on 16 vCPUs (Intel Xeon).", "r²SCAN+rVV10 potentials and edges of a bulk crystal in our DFT code (10 atoms): 39 s on 16 vCPUs (AMD EPYC).", "HSE06 band edges of a bulk crystal in our DFT code (10 atoms): 19 s on 16 vCPUs (AMD EPYC).", "r²SCAN+rVV10 relaxation of a slab in our DFT code, 3 runs (80 to 168 atoms): 51 to 779 s each on 16 vCPUs (AMD EPYC, Intel Xeon).", "r²SCAN+rVV10 single point of a slab in our DFT code (168 atoms): 406 s on 60 vCPUs (Intel Xeon).", "r²SCAN+rVV10 single point of a slab in our DFT code, 2 runs (80 to 88 atoms): 81 to 116 s each on 16 vCPUs (AMD EPYC, Intel Xeon)."]}